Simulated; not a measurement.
{"material": "Pmn2₁ Ag₃PS₄(010) on P-3m1 HfSe₂(0001)", "family": "junctions of semiconductors and insulators", "design": {"substrate": "HfSe2", "film": "Ag3PS4", "fit": 1}, "method": "One abrupt interface between two stoichiometric slabs in vacuum, at 0 K, with the film strained to the substrate. Indices are on the axes of each space group's standard setting. Each crystal was relaxed beforehand in r²SCAN+rVV10 in VASP. The learned potential PET-MAD ranked its faces and endings, and with D3 chose the arrangement, and but for magnetic metals and some other magnets set the film's thinning and inner displacements and each slab's far face, which DFT holds as they are. r²SCAN+rVV10 in our DFT code (PAW, 480 eV, dipole correction) relaxed up to 6 Å on each side of the interface, and the same atoms of each slab alone, for up to three pairs of endings. The values are those of the pair with the highest work of separation less the cost of its two cuts, which is the potential's less what the bare slabs gain in DFT. Band edges are those of the unstrained bulk crystals in HSE06, plus any spin–orbit shift from r²SCAN in VASP, lined up by the atoms' potentials in each slab's middle, and followed to the interface along any field there.", "check_against_measurements": {"summary": "The valence offsets were compared with published measurements on 103 pairs, whatever face was measured, and the conduction offsets on 40, many of them derived from measured gaps. They were 0.91 and 0.93 eV off (root mean square). Half of the valence offsets were within 0.38 eV, but 19 missed by over 1 eV, and the worst by 3.9 eV. Sorted afterwards, those with a face that is said to be made neutral by a partly filled plane, or with a warning of a field, did no better than predicting no change, and those with a gap of over 6 eV were about 1.2 eV off. The work and the dipole are unchecked. About a fifth of the library was added after this comparison: most of its magnets, ordered alloys and semimetals, every crystal of over 24 atoms, and those with Pr, Nd or a noble gas.", "properties": {"valence offset": {"bar": "missed, with a mean error in a change of 0.92 eV, against a bar of 0.35 and 1.76 for predicting no change", "least_change_taken_as_resolved": "0.95 eV"}, "conduction offset": {"bar": "missed, with a mean error in a change of 0.70 eV, against a bar of 0.35 and 1.42 for predicting no change", "least_change_taken_as_resolved": "0.95 eV"}}}, "warnings": ["Nothing tests how far the two crystals would react in time, or whether this interface could be grown. Other faces, endings or oxygen contents can give very different values."], "substrate": {"formula": "HfSe2", "space_group": "P-3m1", "lattice_lengths_A": [3.755, 3.755, 6.19], "face": "(0001)", "cells_in_the_ending": 1, "outer_planes_before_relaxing": "Se, Hf at 1.6 Å", "on_the_relaxed_bare_face": "each element's outermost atom lies at a depth of 0.0 Å for Se and 1.6 Å for Hf", "hse06_gap_eV": 1.0, "r2scan_rvv10_gap_without_spin_orbit_coupling_eV": 0.78, "spin_orbit_coupling_included": true, "bare_ionisation_energy_eV": 5.87, "bare_electron_affinity_eV": 4.87}, "film": {"formula": "Ag3PS4", "space_group": "Pmn2_1", "lattice_lengths_A": [7.557, 6.855, 6.489], "face": "(010)", "cells_in_the_ending": 1, "outer_planes_before_relaxing": "S₂, Ag₂ at 0.3 Å, PS at 1.0 Å, Ag at 1.4 Å", "on_the_relaxed_bare_face": "each element's outermost atom lies at a depth of 0.0 Å for S, 1.0 Å for Ag and 1.0 Å for P", "note": "The lattice lengths are the unstrained crystal's, and the bare levels the strained film's.", "hse06_gap_eV": 2.3, "r2scan_rvv10_gap_without_spin_orbit_coupling_eV": 1.55, "spin_orbit_coupling_included": true, "bare_ionisation_energy_eV": 6.17, "bare_electron_affinity_eV": 3.88}, "fit": "1 cell of Ag₃PS₄(010) on 4 of HfSe₂(0001), with [001] along [1-100], in 48.8 Å² and 112 atoms; the film is strained by +0.2% and −0.6% in the plane and +0.5% along its normal", "values": {"valence_offset_eV": -0.19, "conduction_offset_eV": 1.11, "work_of_separation_J_per_m2": 0.29, "shortest_distance_across_A": 3.42, "interface_dipole_eV": 0.12, "alignment": "straddling (type I), with the lower conduction edge in HfSe₂ and the higher valence edge in HfSe₂"}, "standard_errors": {}, "definitions": {"valence_offset_eV": "The film's valence edge less the substrate's.", "conduction_offset_eV": "The film's conduction edge less the substrate's.", "work_of_separation_J_per_m2": "The energy to part the interface into two relaxed slabs, with the film still strained.", "shortest_distance_across_A": "The shortest distance between an atom of the substrate and one of the film.", "interface_dipole_eV": "How far joining raises the film's levels against the substrate's, from where a common vacuum level puts them."}, "search": ["the learned potential PET-MAD, with D3's dispersion, relaxed 32 placings, and has a work of separation of 0.28 J/m² for this one", "HfSe₂ ends, before relaxing and in one cell of its face, in Se, Hf at 1.6 Å", "Ag₃PS₄ ends, before relaxing and in one cell of its face, in S₂, Ag₂ at 0.3 Å, PS at 1.0 Å, Ag at 1.4 Å"], "other_endings": [], "bonding": "shortest distance across 3.42 Å (S–Se, the film's atom first); contacts within 1.17 times their covalent radii and 0.7 Å of both atoms' shortest: none", "structure": {"cell_A": [[0.0, 6.503, 0.0], [-7.51, 0.0, 0.0], [0.0, 0.0, 64.0]], "symbols": "Se Hf Se Se Hf Se Se Hf Se Se Hf Se Se Hf Se Se Hf Se Se Hf Se Se Hf Se Se Hf Se Se Hf Se Se Hf Se Se Hf Se Se Hf Se Se Hf Se Se Hf Se Se Hf Se S S Ag Ag P S Ag S S Ag S P Ag Ag S S S S Ag Ag P S Ag S S Ag S P Ag Ag S S S S Ag Ag P S Ag S S Ag S P Ag Ag S S S S Ag Ag P S Ag S S Ag S P Ag Ag S S", "substrate_atoms": 48, "positions_from_the_learned_potential_A": [[-1.88, 1.08, 6.9], [-3.76, 6.5, 8.46], [-3.76, 2.17, 10.01], [-1.88, 1.08, 13.12], [-3.75, -0.0, 14.67], [-3.75, 2.17, 16.23], [-1.88, 1.08, 19.31], [-3.75, -0.0, 20.86], [-3.75, 2.17, 22.42], [-1.89, 1.06, 25.52], [-3.76, 6.48, 27.1], [-3.76, 2.17, 28.63], [-3.76, 4.33, 6.9], [-5.64, 3.25, 8.46], [-5.63, 5.42, 10.01], [-3.75, 4.34, 13.12], [-5.63, 3.25, 14.67], [-5.63, 5.42, 16.23], [-3.75, 4.34, 19.31], [-5.63, 3.25, 20.86], [-5.63, 5.42, 22.42], [-3.76, 4.34, 25.51], [-5.63, 3.24, 27.05], [-5.64, 5.4, 28.64], [-5.63, 1.08, 6.9], [-0.0, 6.5, 8.46], [-0.0, 2.17, 10.01], [-5.63, 1.08, 13.12], [0.0, 0.0, 14.67], [-0.0, 2.17, 16.23], [-5.63, 1.08, 19.31], [0.0, 0.0, 20.86], [-0.0, 2.17, 22.42], [-5.62, 1.06, 25.52], [-0.0, 6.49, 27.07], [-0.0, 2.17, 28.58], [-0.0, 4.33, 6.9], [-1.88, 3.25, 8.46], [-1.88, 5.42, 10.01], [-0.0, 4.34, 13.12], [-1.88, 3.25, 14.67], [-1.88, 5.42, 16.23], [-0.0, 4.34, 19.31], [-1.88, 3.25, 20.86], [-1.88, 5.42, 22.42], [-0.0, 4.33, 25.5], [-1.88, 3.24, 27.05], [-1.87, 5.4, 28.64], [-5.41, 4.54, 57.09], [-2.09, 4.54, 57.1], [-5.78, 0.24, 56.11], [-1.74, 0.23, 56.11], [-3.75, 3.93, 56.05], [-3.75, 1.88, 56.04], [-7.51, 4.27, 55.61], [-0.0, 1.61, 55.03], [-3.74, 4.82, 54.16], [-3.76, 1.0, 53.65], [-7.51, 5.14, 53.21], [-7.51, 0.69, 53.18], [-5.33, 3.78, 52.55], [-2.17, 3.77, 52.52], [-5.84, 1.34, 52.17], [-1.67, 1.32, 52.17], [-5.42, 4.58, 50.06], [-2.09, 4.6, 50.06], [-5.89, 0.5, 49.73], [-1.62, 0.55, 49.71], [-3.75, 3.95, 49.02], [-3.77, 1.9, 49.01], [-7.5, 4.21, 48.67], [-7.49, 1.6, 48.16], [-3.74, 4.85, 47.18], [-3.74, 0.96, 46.67], [-0.02, 5.15, 46.33], [-7.51, 0.69, 46.32], [-5.38, 3.8, 45.63], [-2.14, 3.75, 45.6], [-5.84, 1.34, 45.28], [-1.67, 1.32, 45.28], [-5.42, 4.58, 43.17], [-2.09, 4.6, 43.17], [-5.89, 0.5, 42.84], [-1.62, 0.55, 42.82], [-3.75, 3.95, 42.14], [-3.77, 1.9, 42.12], [-7.5, 4.21, 41.79], [-7.49, 1.6, 41.27], [-3.74, 4.85, 40.29], [-3.74, 0.96, 39.78], [-0.02, 5.15, 39.45], [-7.51, 0.69, 39.43], [-5.38, 3.8, 38.74], [-2.14, 3.75, 38.72], [-5.84, 1.34, 38.4], [-1.67, 1.32, 38.39], [-5.42, 4.58, 36.29], [-2.09, 4.6, 36.28], [-5.91, 0.51, 35.93], [-1.59, 0.53, 35.91], [-3.75, 3.95, 35.26], [-3.75, 1.9, 35.25], [-7.51, 4.26, 34.8], [-7.49, 1.6, 34.36], [-3.76, 4.9, 33.42], [-3.74, 1.08, 32.86], [-0.0, 5.17, 32.43], [-7.5, 0.73, 32.47], [-5.47, 3.6, 32.21], [-2.05, 3.61, 32.2], [-5.83, 1.32, 31.44], [-1.67, 1.33, 31.44]], "relaxed_positions_A": [[-1.88, 1.08, 6.9], [-3.76, 6.5, 8.46], [-3.76, 2.17, 10.01], [-1.88, 1.08, 13.12], [-3.75, 0.0, 14.67], [-3.75, 2.17, 16.23], [-1.88, 1.08, 19.31], [-3.75, 0.0, 20.86], [-3.75, 2.17, 22.42], [-1.89, 1.06, 25.52], [-3.76, 6.49, 27.1], [-3.76, 2.17, 28.64], [-3.76, 4.33, 6.9], [-5.64, 3.25, 8.46], [-5.63, 5.42, 10.01], [-3.75, 4.34, 13.12], [-5.63, 3.25, 14.67], [-5.63, 5.42, 16.23], [-3.75, 4.34, 19.31], [-5.63, 3.25, 20.86], [-5.63, 5.42, 22.42], [-3.76, 4.34, 25.51], [-5.64, 3.24, 27.05], [-5.64, 5.4, 28.65], [-5.63, 1.08, 6.9], [-0.0, 6.5, 8.46], [-0.0, 2.17, 10.01], [-5.63, 1.08, 13.12], [0.0, 0.0, 14.67], [0.0, 2.17, 16.23], [-5.63, 1.08, 19.31], [0.0, 0.0, 20.86], [0.0, 2.17, 22.42], [-5.62, 1.06, 25.52], [-0.0, 6.5, 27.08], [-0.0, 2.17, 28.59], [-0.0, 4.33, 6.9], [-1.88, 3.25, 8.46], [-1.88, 5.42, 10.01], [0.0, 4.34, 13.12], [-1.88, 3.25, 14.67], [-1.88, 5.42, 16.23], [0.0, 4.34, 19.31], [-1.88, 3.25, 20.86], [-1.88, 5.42, 22.42], [-0.0, 4.34, 25.5], [-1.88, 3.24, 27.05], [-1.87, 5.4, 28.65], [-5.42, 4.56, 57.07], [-2.09, 4.56, 57.08], [-5.78, 0.26, 56.09], [-1.74, 0.26, 56.09], [-3.75, 3.95, 56.03], [-3.76, 1.9, 56.02], [-7.51, 4.29, 55.59], [-0.0, 1.64, 55.01], [-3.74, 4.85, 54.14], [-3.76, 1.02, 53.63], [-7.51, 5.16, 53.19], [-7.51, 0.71, 53.16], [-5.33, 3.81, 52.53], [-2.17, 3.79, 52.5], [-5.84, 1.36, 52.15], [-1.67, 1.34, 52.14], [-5.43, 4.6, 50.04], [-2.09, 4.62, 50.03], [-5.89, 0.52, 49.71], [-1.63, 0.58, 49.69], [-3.76, 3.97, 49.0], [-3.77, 1.93, 48.99], [-7.5, 4.23, 48.65], [-7.49, 1.62, 48.14], [-3.74, 4.87, 47.16], [-3.74, 0.98, 46.65], [-0.03, 5.17, 46.31], [-7.51, 0.71, 46.3], [-5.38, 3.83, 45.61], [-2.14, 3.77, 45.58], [-5.84, 1.36, 45.26], [-1.67, 1.34, 45.26], [-5.43, 4.6, 43.15], [-2.09, 4.62, 43.15], [-5.89, 0.52, 42.82], [-1.63, 0.58, 42.8], [-3.76, 3.97, 42.12], [-3.77, 1.93, 42.1], [-7.5, 4.23, 41.77], [-7.49, 1.62, 41.25], [-3.74, 4.87, 40.27], [-3.74, 0.98, 39.76], [-0.03, 5.17, 39.43], [-7.51, 0.71, 39.41], [-5.38, 3.83, 38.72], [-2.14, 3.77, 38.7], [-5.84, 1.36, 38.38], [-1.67, 1.34, 38.37], [-5.43, 4.6, 36.27], [-2.09, 4.62, 36.26], [-5.89, 0.54, 35.93], [-1.61, 0.55, 35.91], [-3.76, 3.97, 35.24], [-3.75, 1.93, 35.24], [-7.51, 4.22, 34.81], [-7.49, 1.6, 34.35], [-3.76, 4.91, 33.4], [-3.75, 1.04, 32.85], [-0.0, 5.16, 32.44], [-7.51, 0.72, 32.47], [-5.49, 3.59, 32.2], [-2.03, 3.59, 32.2], [-5.82, 1.3, 31.43], [-1.68, 1.31, 31.44]], "largest_force_eV_per_A": 0.022}, "run_times": ["structure search with the learned potential PET-MAD and D3 (112 atoms): 243 s on 16 vCPUs (AMD EPYC).", "r²SCAN+rVV10 potentials and edges of a bulk crystal in our DFT code, 2 runs (3 to 16 atoms): 3 to 18 s each on 16 vCPUs (AMD EPYC, Intel Xeon).", "HSE06 band edges of a bulk crystal in our DFT code, 2 runs (3 to 16 atoms): 6 to 8 s each on 16 vCPUs (AMD EPYC).", "r²SCAN+rVV10 relaxation of a slab in our DFT code, 3 runs (48 to 112 atoms): 53 to 272 s each on 16 vCPUs (AMD EPYC).", "r²SCAN+rVV10 single point of a slab in our DFT code, 3 runs (48 to 112 atoms): 62 to 303 s each on 16 vCPUs (AMD EPYC, Intel Xeon)."]}